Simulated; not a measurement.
{"material": "I4/mmm NbPd₃(001) on Fm-3m LuN(100)", "family": "metals on semiconductors and insulators", "design": {"substrate": "LuN", "film": "NbPd3", "fit": 1}, "method": "One abrupt interface between two stoichiometric slabs in vacuum, at 0 K, with the film strained to the substrate. Indices are on the axes of each space group's standard setting. Each crystal was relaxed beforehand in r²SCAN+rVV10 in VASP. The learned potential PET-MAD ranked its faces and endings, and with D3 chose the arrangement, and but for magnetic metals and some other magnets set the film's thinning and inner displacements and each slab's far face, which DFT holds as they are. r²SCAN+rVV10 in our DFT code (PAW, 480 eV, dipole correction) relaxed up to 6 Å on each side of the interface, and the same atoms of each slab alone, for up to three pairs of endings. The values are those of the pair with the highest work of separation less the cost of its two cuts, which is the potential's less what the bare slabs gain in DFT. Band edges are those of the unstrained bulk crystals in HSE06, plus any spin–orbit shift from r²SCAN in VASP, lined up by the atoms' potentials in each slab's middle, and followed to the interface along any field there.", "check_against_measurements": {"summary": "The barriers were compared with published measurements on 249 pairs, whatever face was measured and with a pair's two barriers related by its measured gap, and were 0.45 eV off for electrons and 0.53 for holes (root mean square), with the largest misses on wide gaps. Their differences between two substrates under one metal beat predicting none, though for electrons only narrowly without the gaps of over 5 eV, but those between two metals on one substrate didn't: they were 0.44 eV off against 0.38, though 70% of those measured at 0.2 eV or more had the right sign. The works were compared with those of 62 pairs, mostly from liquid drops on ceramics or glass and then raised by 28% (the median by which the solid metals' calculated surface energies exceed their liquids' measured surface tensions), and were 0.76 J/m² too high on average, most of all on nitrides, SiC and diamond, and their differences were worse than predicting none (1.04 against 0.54 J/m²). The dipole is unchecked. Where two metals' barriers were calculated to differ by 0.65 eV or more, the measured difference was typically a third of that, so a ranking of metals is the calculation's, and may not hold in real contacts. The 25 electron barriers that were calculated at 0.6 eV or less, with 1.5 eV or more for holes, were 0.5 eV too low on average. About a fifth of the library was added after this comparison: most of its magnets, ordered alloys and semimetals, every crystal of over 24 atoms, and those with Pr, Nd or a noble gas. Eleven electron barriers with those metals, seven of them Cr's, were then 0.77 eV off, or 0.43 without Cr on BN, which was 2.2 eV too low. Three more were stopped unfinished.", "properties": {"electron barrier": {"bar": "missed, with an error in a change of substrate of 0.63 eV, against a bar of 0.40 and 1.31 for predicting no change", "least_change_taken_as_resolved": "0.65 eV"}, "hole barrier": {"bar": "missed, with an error in a change of substrate of 0.80 eV, against a bar of 0.40 and 1.71 for predicting no change", "least_change_taken_as_resolved": "0.8 eV"}}, "failed": {"a barrier's change between two metals on one substrate": "an error of 0.44 eV, against a bar of 0.40 and 0.38 for predicting no change", "work of separation": "an error in a change of 1.04 J/m², against a bar of 0.45 and 0.54 for predicting no change"}}, "known_limit": "Against measurements of liquid metals on crystals with a gap, this method's works of separation did worse than predicting no change. They are those of ideal, clean faces, and can be many times the measured ones, above all on diamond, SiC and nitrides. Where our DFT code holds a lanthanide's 4f shell in the core, it uses pslibrary's PAW files with an added f projector. That projector was set by agreement with VASP, so a repeat in VASP isn't wholly independent.", "warnings": ["The 4f electrons of Lu are held in the core, as for a trivalent atom, by pslibrary's PAW files with an added f projector that was set by agreement with VASP.", "Nothing tests how far the two crystals would react in time, or whether this interface could be grown. Other faces, endings or oxygen contents can give very different values."], "caution": "Some of these results are doubtful; see the notes after them.", "substrate": {"formula": "LuN", "space_group": "Fm-3m", "lattice_lengths_A": [4.716, 4.716, 4.716], "face": "(100)", "cells_in_the_ending": 1, "outer_planes_before_relaxing": "LuN, LuN at 2.4 Å", "on_the_relaxed_bare_face": "each element's outermost atom lies at a depth of 0.0 Å for Lu and 0.0 Å for N", "hse06_gap_eV": 1.06, "r2scan_rvv10_gap_without_spin_orbit_coupling_eV": 0.58, "spin_orbit_coupling_included": true, "bare_ionisation_energy_eV": 3.95, "bare_electron_affinity_eV": 2.88}, "film": {"formula": "NbPd3", "space_group": "I4/mmm", "lattice_lengths_A": [3.896, 3.896, 7.995], "face": "(001)", "cells_in_the_ending": 1, "outer_planes_before_relaxing": "NbPd, Pd₂ at 2.0 Å", "on_the_relaxed_bare_face": "each element's outermost atom lies at a depth of 0.0 Å for Pd and 0.0 Å for Nb", "note": "The lattice lengths are the unstrained crystal's, and the bare levels the strained film's.", "bare_work_function_eV": 4.77}, "fit": "4 cells of NbPd₃(001) on 5 of LuN(100), with [010] along [01-3], in 55.6 Å² and 148 atoms; the film is strained by −4.3% and −4.3% in the plane and +4.7% along its normal", "values": {"electron_barrier_eV": -0.2, "hole_barrier_eV": 1.26, "work_of_separation_J_per_m2": 2.14, "shortest_distance_across_A": 2.07, "interface_dipole_eV": 2.08}, "standard_errors": {"electron_barrier_eV": 0.2, "hole_barrier_eV": 0.2, "interface_dipole_eV": 0.2}, "definitions": {"electron_barrier_eV": "The substrate's conduction edge less the Fermi level.", "hole_barrier_eV": "The Fermi level less the substrate's valence edge.", "work_of_separation_J_per_m2": "The energy to part the interface into two relaxed slabs, with the film still strained.", "shortest_distance_across_A": "The shortest distance between an atom of the substrate and one of the film.", "interface_dipole_eV": "How far joining raises the film's levels against the substrate's, from where a common vacuum level puts them.", "standard_errors": "Rough allowances for tied endings, a field in a slab, charge in r²SCAN's bands or a semimetal's gap on the k-mesh. They aren't statistical, and leave out the method's own error."}, "search": ["the learned potential PET-MAD, with D3's dispersion, relaxed 32 placings of 2 pairs of endings, and has a work of separation of 2.56 J/m² for this one", "LuN ends, before relaxing and in one cell of its face, in LuN, LuN at 2.4 Å", "NbPd₃ ends, before relaxing and in one cell of its face, in NbPd, Pd₂ at 2.0 Å"], "other_endings": ["in the same DFT with NbPd₃ ending in Pd₂, NbPd at 2.0 Å, which ranks 0.24 J/m² behind: electron barrier 0.16 eV, hole barrier 0.90 eV, dipole +1.40 eV and work of separation 1.90 J/m², with a bare work function of 4.44 eV for NbPd₃ and Pd–N nearest across (its joined cell's furthest atom, of Pd, moved 0.30 Å; less sure, for charge in r²SCAN's own bands)"], "bonding": "shortest distance across 2.07 Å (Nb–N, the film's atom first); contacts within 1.17 times their covalent radii and 0.7 Å of both atoms' shortest: Nb–N 3.6 per nm² at 2.07 Å, Pd–N 3.6 per nm² at 2.20 Å, Pd–Lu 3.6 per nm² at 2.82 Å, Nb–Lu 3.6 per nm² at 3.09 Å", "structure": {"cell_A": [[3.335, 6.669, 0.0], [-6.669, 3.335, 0.0], [0.0, 0.0, 48.0]], "symbols": "Lu N Lu N Lu N Lu N Lu N Lu N Lu N Lu N Lu N Lu N Lu N Lu N Lu N Lu N Lu N Lu N Lu N Lu N Lu N Lu N Lu N Lu N Lu N Lu N Lu N Lu N Lu N Lu N Lu N Lu N Lu N Lu N Lu N Lu N Lu N Lu N Lu N Lu N Lu N Lu N Lu N Lu N Lu N Lu N Lu N Lu N Lu N Lu N Lu N Lu N Pd Pd Nb Pd Pd Pd Nb Pd Pd Pd Nb Pd Pd Pd Nb Pd Pd Pd Nb Pd Pd Pd Nb Pd Pd Pd Nb Pd Pd Pd Nb Pd Pd Pd Nb Pd Pd Pd Nb Pd Pd Pd Nb Pd Pd Pd Nb Pd", "substrate_atoms": 100, "positions_from_the_learned_potential_A": [[-1.67, 5.0, 6.91], [0.0, 6.67, 6.91], [-3.33, 3.33, 9.21], [-1.67, 5.0, 9.2], [-1.67, 5.0, 11.56], [-0.0, 3.33, 11.56], [-3.33, 3.33, 13.91], [-1.67, 5.0, 13.91], [-1.67, 5.0, 16.27], [-3.33, 3.33, 16.27], [-3.33, 3.33, 18.63], [-1.67, 5.0, 18.63], [-1.67, 5.0, 20.99], [-3.33, 3.33, 20.99], [-3.33, 3.33, 23.35], [-1.67, 5.0, 23.35], [-1.64, 5.0, 25.68], [-3.32, 3.35, 25.7], [-3.37, 3.33, 27.98], [-1.69, 5.05, 28.18], [-1.67, 8.34, 6.91], [-3.33, 3.34, 6.91], [-3.33, 6.67, 9.21], [-1.67, 8.34, 9.2], [-1.67, 8.34, 11.56], [-0.0, 6.67, 11.56], [-3.33, 6.67, 13.91], [-1.67, 8.34, 13.91], [-1.67, 8.34, 16.27], [-3.33, 6.67, 16.27], [-3.33, 6.67, 18.63], [-1.67, 8.34, 18.63], [-1.67, 8.34, 20.99], [-3.33, 6.67, 20.99], [-3.33, 6.67, 23.35], [-1.67, 8.34, 23.35], [-1.66, 8.33, 25.66], [-3.33, 6.67, 25.69], [-3.34, 6.67, 27.94], [-1.66, 8.34, 27.92], [-5.0, 5.0, 6.91], [-3.33, 6.67, 6.91], [-3.33, 10.0, 9.21], [-5.0, 5.0, 9.2], [-5.0, 5.0, 11.56], [-3.33, 3.33, 11.56], [0.0, 0.0, 13.91], [-5.0, 5.0, 13.91], [-5.0, 5.0, 16.27], [0.0, 0.0, 16.27], [0.0, 0.0, 18.63], [-5.0, 5.0, 18.63], [-5.0, 5.0, 20.99], [0.0, 0.0, 20.99], [0.0, 0.0, 23.35], [-5.0, 5.0, 23.35], [-5.01, 5.0, 25.66], [3.33, 6.65, 25.7], [-6.64, 3.33, 27.99], [-5.01, 4.99, 27.91], [1.67, 5.0, 6.91], [-6.67, 3.34, 6.91], [0.0, 3.33, 9.21], [1.67, 5.0, 9.2], [1.67, 5.0, 11.56], [-3.33, 6.67, 11.56], [-0.0, 3.33, 13.91], [1.67, 5.0, 13.91], [1.67, 5.0, 16.27], [-0.0, 3.33, 16.27], [-0.0, 3.33, 18.63], [1.67, 5.0, 18.63], [1.67, 5.0, 20.99], [-0.0, 3.33, 20.99], [-0.0, 3.33, 23.35], [1.67, 5.0, 23.35], [1.64, 5.0, 25.68], [-0.01, 3.36, 25.72], [-0.06, 3.22, 28.11], [1.69, 4.95, 28.19], [-1.67, 1.67, 6.91], [0.0, 3.34, 6.91], [0.0, 6.67, 9.21], [-1.67, 1.67, 9.2], [-1.67, 1.67, 11.56], [3.33, 6.67, 11.56], [-0.0, 6.67, 13.91], [-1.67, 1.67, 13.91], [-1.67, 1.67, 16.27], [-0.0, 6.67, 16.27], [-0.0, 6.67, 18.63], [-1.67, 1.67, 18.63], [-1.67, 1.67, 20.99], [-0.0, 6.67, 20.99], [-0.0, 6.67, 23.35], [-1.67, 1.67, 23.35], [-1.67, 1.66, 25.67], [0.01, 6.65, 25.72], [0.06, 6.78, 28.11], [-1.67, 1.67, 27.93], [-1.67, 1.67, 41.09], [-2.5, 4.17, 41.08], [-3.34, 2.5, 39.11], [-0.83, 3.33, 39.11], [-2.5, 4.17, 37.02], [-1.67, 1.66, 37.03], [-0.82, 3.34, 34.97], [-3.36, 2.53, 34.93], [-1.66, 1.67, 32.96], [-2.52, 4.24, 32.9], [-3.03, 2.66, 30.92], [-0.35, 3.26, 30.88], [-0.0, 5.0, 41.09], [-0.83, 7.5, 41.08], [-1.67, 5.83, 39.11], [0.83, 6.67, 39.11], [-0.83, 7.5, 37.02], [0.0, 5.0, 37.03], [0.82, 6.66, 34.97], [-1.7, 5.84, 34.95], [0.0, 5.0, 32.96], [-0.96, 7.52, 32.99], [-1.84, 5.23, 30.23], [0.36, 6.74, 30.88], [-5.0, 3.33, 41.09], [0.83, 2.5, 41.08], [-0.0, 0.83, 39.11], [-4.17, 5.0, 39.11], [0.84, 2.5, 37.02], [-5.0, 3.33, 37.03], [-4.15, 5.0, 34.94], [0.02, 0.81, 34.93], [-5.0, 3.33, 32.58], [0.97, 2.48, 32.98], [-0.3, 0.68, 30.92], [-4.68, 5.08, 30.1], [-3.33, 6.67, 41.09], [2.5, 5.84, 41.08], [1.67, 4.17, 39.11], [-2.5, 8.34, 39.11], [2.5, 5.83, 37.02], [-3.33, 6.67, 37.03], [-2.51, 8.33, 34.94], [1.7, 4.16, 34.95], [-3.33, 6.67, 32.04], [2.53, 5.76, 32.9], [1.84, 4.77, 30.23], [-1.99, 8.25, 30.1]], "relaxed_positions_A": [[-1.67, 5.0, 6.91], [0.0, 6.67, 6.91], [-3.33, 3.33, 9.21], [-1.67, 5.0, 9.2], [-1.67, 5.0, 11.56], [0.0, 3.33, 11.56], [-3.33, 3.33, 13.91], [-1.67, 5.0, 13.91], [-1.67, 5.0, 16.27], [-3.33, 3.33, 16.27], [-3.33, 3.33, 18.63], [-1.67, 5.0, 18.63], [-1.67, 5.0, 20.99], [-3.33, 3.33, 20.99], [-3.33, 3.33, 23.35], [-1.67, 5.0, 23.35], [-1.64, 5.0, 25.68], [-3.33, 3.35, 25.69], [-3.38, 3.33, 28.0], [-1.7, 5.05, 28.19], [-1.67, 8.34, 6.91], [-3.33, 3.34, 6.91], [-3.33, 6.67, 9.21], [-1.67, 8.34, 9.2], [-1.67, 8.34, 11.56], [0.0, 6.67, 11.56], [-3.33, 6.67, 13.91], [-1.67, 8.34, 13.91], [-1.67, 8.34, 16.27], [-3.33, 6.67, 16.27], [-3.33, 6.67, 18.63], [-1.67, 8.34, 18.63], [-1.67, 8.34, 20.99], [-3.33, 6.67, 20.99], [-3.33, 6.67, 23.35], [-1.67, 8.34, 23.35], [-1.66, 8.33, 25.67], [-3.33, 6.67, 25.69], [-3.33, 6.67, 27.94], [-1.66, 8.34, 27.9], [-5.0, 5.0, 6.91], [-3.33, 6.67, 6.91], [-3.33, 10.0, 9.21], [-5.0, 5.0, 9.2], [-5.0, 5.0, 11.56], [-3.33, 3.33, 11.56], [0.0, 0.0, 13.91], [-5.0, 5.0, 13.91], [-5.0, 5.0, 16.27], [0.0, 0.0, 16.27], [0.0, 0.0, 18.63], [-5.0, 5.0, 18.63], [-5.0, 5.0, 20.99], [0.0, 0.0, 20.99], [0.0, 0.0, 23.35], [-5.0, 5.0, 23.35], [-5.0, 5.01, 25.67], [3.33, 6.65, 25.7], [-6.62, 3.34, 28.0], [-5.01, 5.0, 27.9], [1.67, 5.0, 6.91], [-6.67, 3.34, 6.91], [0.0, 3.33, 9.21], [1.67, 5.0, 9.2], [1.67, 5.0, 11.56], [-3.33, 6.67, 11.56], [0.0, 3.33, 13.91], [1.67, 5.0, 13.91], [1.67, 5.0, 16.27], [0.0, 3.33, 16.27], [0.0, 3.33, 18.63], [1.67, 5.0, 18.63], [1.67, 5.0, 20.99], [0.0, 3.33, 20.99], [0.0, 3.33, 23.35], [1.67, 5.0, 23.35], [1.64, 5.01, 25.68], [-0.01, 3.36, 25.72], [-0.05, 3.23, 28.12], [1.7, 4.96, 28.19], [-1.67, 1.67, 6.91], [0.0, 3.34, 6.91], [0.0, 6.67, 9.21], [-1.67, 1.67, 9.2], [-1.67, 1.67, 11.56], [3.33, 6.67, 11.56], [0.0, 6.67, 13.91], [-1.67, 1.67, 13.91], [-1.67, 1.67, 16.27], [0.0, 6.67, 16.27], [0.0, 6.67, 18.63], [-1.67, 1.67, 18.63], [-1.67, 1.67, 20.99], [0.0, 6.67, 20.99], [0.0, 6.67, 23.35], [-1.67, 1.67, 23.35], [-1.67, 1.67, 25.68], [0.01, 6.64, 25.72], [0.06, 6.77, 28.12], [-1.67, 1.67, 27.92], [-1.67, 1.67, 41.13], [-2.5, 4.17, 41.13], [-3.34, 2.5, 39.16], [-0.83, 3.34, 39.16], [-2.5, 4.17, 37.07], [-1.67, 1.67, 37.07], [-0.81, 3.35, 35.03], [-3.36, 2.53, 34.95], [-1.67, 1.67, 33.01], [-2.52, 4.25, 32.92], [-3.03, 2.61, 30.98], [-0.32, 3.31, 30.92], [0.0, 5.0, 41.13], [-0.83, 7.5, 41.13], [-1.67, 5.83, 39.16], [0.83, 6.67, 39.16], [-0.83, 7.5, 37.07], [0.0, 5.0, 37.07], [0.82, 6.65, 35.03], [-1.73, 5.85, 34.97], [0.0, 5.0, 33.02], [-0.99, 7.51, 33.02], [-1.87, 5.2, 30.25], [0.33, 6.7, 30.92], [-5.0, 3.34, 41.13], [0.83, 2.5, 41.13], [-0.0, 0.83, 39.16], [-4.17, 5.0, 39.16], [0.84, 2.5, 37.07], [-5.0, 3.33, 37.07], [-4.16, 4.99, 35.0], [0.03, 0.81, 34.95], [-5.0, 3.33, 32.58], [1.0, 2.5, 33.02], [-0.3, 0.72, 30.98], [-4.72, 5.09, 30.08], [-3.33, 6.67, 41.13], [2.5, 5.84, 41.13], [1.67, 4.17, 39.16], [-2.5, 8.34, 39.16], [2.5, 5.83, 37.07], [-3.33, 6.67, 37.07], [-2.51, 8.35, 35.0], [1.73, 4.15, 34.97], [-3.33, 6.67, 31.99], [2.53, 5.75, 32.92], [1.87, 4.81, 30.25], [-1.95, 8.25, 30.08]], "largest_force_eV_per_A": 0.022}, "notes_on_the_results": {"warnings": ["The Fermi level has reached r²SCAN's own conduction band, whose carriers hold it back, so the barriers are less sure. The edges are read just behind the relaxed atoms.", "A negative barrier's size isn't reliable, since the edges were corrected after the charge had settled, and the k-mesh misses the band's extremum. It means that there is little or no barrier, and that the other is about the gap."]}, "run_times": ["structure search with the learned potential PET-MAD and D3 (148 atoms): 166 s on 16 vCPUs (Intel Xeon).", "r²SCAN+rVV10 potentials and edges of a bulk crystal in our DFT code (2 atoms): 7 s on 16 vCPUs (AMD EPYC).", "HSE06 band edges of a bulk crystal in our DFT code (2 atoms): 9 s on 16 vCPUs (AMD EPYC).", "r²SCAN+rVV10 relaxation of a slab in our DFT code, 3 runs (100 to 148 atoms): 179 to 1,528 s each on 16 vCPUs (AMD EPYC, Intel Xeon).", "r²SCAN+rVV10 single point of a slab in our DFT code, 3 runs (100 to 148 atoms): 322 to 2,087 s each on 16 vCPUs (AMD EPYC, Intel Xeon).", "r²SCAN+rVV10 relaxation of a slab in our DFT code, 2 runs (48 atoms): 25 to 32 s each on 16 vCPUs (AMD EPYC, Intel Xeon).", "r²SCAN+rVV10 single point of a slab in our DFT code, 2 runs (48 atoms): 26 to 37 s each on 16 vCPUs (Intel Xeon)."]}